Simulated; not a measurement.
{"series": "The Σ5 (430)/(100)[001] asymmetric tilt boundary in CsCl type crystals", "what_changes": "the crystal", "about": "These values are gathered from the members' own records, and the series may have further members that aren't given here. A pair of members is compared in the methods that have both. The methods disagree on it if two put it in opposite orders, each by more than any stated margin, and it's otherwise too close to tell if one is within that margin. Signs are counted likewise. A percentage is null where the mean size is within the margin. Agreement between methods doesn't show that they're right.", "quantities": [{"quantity": "the boundary's energy, in J/m²", "methods_and_checks": [{"for": ["CoAl"], "about": "DFT at 0 K in the DFT code, on the lowest form that a search with potentials found, but for any that was set aside. The boundary has the crystal's own composition. The parted faces keep the boundary's repeat, with no larger reconstruction, and may keep part of the boundary. A larger repeat or a further search may find a weaker cut. Our energies of conducting compounds' boundaries have no lab check, as we found no usable measurement."}, {"for": ["IrAl", "NiAl", "RhAl", "RuAl"], "about": "DFT at 0 K in the DFT code, on the lowest form that a search with potentials found, but for any that was set aside. r²SCAN relaxed it, and PBEsol and RPBE are single points, scaled to their own bulk volumes. The boundary has the crystal's own composition. The parted faces keep the boundary's repeat, with no larger reconstruction, and may keep part of the boundary. A larger repeat or a further search may find a weaker cut. Our energies of conducting compounds' boundaries have no lab check, as we found no usable measurement."}], "members": [{"member": "CoAl"}, {"member": "IrAl", "r²SCAN": 1.522, "PBEsol": 1.488, "RPBE": 1.296}, {"member": "NiAl", "r²SCAN": 1.351, "PBEsol": 1.267, "RPBE": 1.107}, {"member": "RhAl", "r²SCAN": 1.697, "PBEsol": 1.656, "RPBE": 1.444}, {"member": "RuAl", "note": "The grains are distorted even in their middles (an atom's neighbours lie up to 0.14 Å from their places), so the two boundaries interact. ", "r²SCAN": 1.413, "PBEsol": 1.436, "RPBE": 1.27}]}, {"quantity": "the work of separation, in J/m²", "methods_and_checks": [{"for": ["CoAl"], "about": "DFT at 0 K in the DFT code, on the lowest form that a search with potentials found, but for any that was set aside. The boundary has the crystal's own composition. The parted faces keep the boundary's repeat, with no larger reconstruction, and may keep part of the boundary. A larger repeat or a further search may find a weaker cut. Our energies of conducting compounds' boundaries have no lab check, as we found no usable measurement."}, {"for": ["IrAl", "NiAl", "RhAl", "RuAl"], "about": "DFT at 0 K in the DFT code, on the lowest form that a search with potentials found, but for any that was set aside. r²SCAN relaxed it, and PBEsol and RPBE are single points, scaled to their own bulk volumes. The boundary has the crystal's own composition. The parted faces keep the boundary's repeat, with no larger reconstruction, and may keep part of the boundary. A larger repeat or a further search may find a weaker cut. Our energies of conducting compounds' boundaries have no lab check, as we found no usable measurement."}], "members": [{"member": "CoAl"}, {"member": "IrAl", "r²SCAN": 3.44, "PBEsol": 3.67, "RPBE": 2.86}, {"member": "NiAl", "r²SCAN": 3.2, "PBEsol": 3.36, "RPBE": 2.6}, {"member": "RhAl", "r²SCAN": 3.13, "PBEsol": 3.38, "RPBE": 2.57}, {"member": "RuAl", "note": "The grains are distorted even in their middles (an atom's neighbours lie up to 0.14 Å from their places), so the two boundaries interact. ", "r²SCAN": 3.55, "PBEsol": 3.8, "RPBE": 3.07}]}, {"quantity": "the excess volume, in Å³/Å²", "methods_and_checks": [{"for": ["CoAl"], "about": "DFT at 0 K in the DFT code, on the lowest form that a search with potentials found, but for any that was set aside. The boundary has the crystal's own composition. The parted faces keep the boundary's repeat, with no larger reconstruction, and may keep part of the boundary. A larger repeat or a further search may find a weaker cut. Our energies of conducting compounds' boundaries have no lab check, as we found no usable measurement."}, {"for": ["IrAl", "NiAl", "RhAl", "RuAl"], "about": "DFT at 0 K in the DFT code, on the lowest form that a search with potentials found, but for any that was set aside. r²SCAN relaxed it, and PBEsol and RPBE are single points, scaled to their own bulk volumes. The boundary has the crystal's own composition. The parted faces keep the boundary's repeat, with no larger reconstruction, and may keep part of the boundary. A larger repeat or a further search may find a weaker cut. Our energies of conducting compounds' boundaries have no lab check, as we found no usable measurement."}], "members": [{"member": "CoAl"}, {"member": "IrAl", "r²SCAN": 0.51}, {"member": "NiAl", "r²SCAN": 0.43}, {"member": "RhAl", "r²SCAN": 0.48}, {"member": "RuAl", "note": "The grains are distorted even in their middles (an atom's neighbours lie up to 0.14 Å from their places), so the two boundaries interact. ", "r²SCAN": 0.27}]}]}